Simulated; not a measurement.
{"reaction": "SnHCl + H2 → SnH2 + HCl", "what": "Hydrogenolysis in the gas: one H of H2 takes the place of Cl on Sn, and that leaves with the other.", "about": "One reaction of two uncharged molecules in the gas. The first is a precursor for atomic layer or chemical vapour deposition, a fragment of one or the product of its earlier exchanges, and the other a co-reactant, etchant, by-product or radical that it may meet. Such reactions run where doses overlap, and are only analogues of those on a surface. The reaction was listed by rule, so the same pair may react faster in another way, and its molecules may never have been made. Each is taken as a monomer, though some, such as BH3 and many of Al's, dimerise. Formulas show which atoms are joined, and no multiple bonds.", "method": {"program": "PySCF 2.15.1, in Gaussian basis sets with density fitting. Elements beyond Kr have scalar-relativistic core potentials, and lighter ones no relativity.", "search": "The learned potential OrbMol-v2 searched each molecule's shapes, conformers and spins. It sought the path from random guesses with the bonds half made, and by drawing the free molecules together, and followed each saddle down on both sides. Isomers of one complex are taken to interconvert freely.", "structures": "The lowest few forms of each molecule and the lowest path's saddles were relaxed in ωB97X-D3(BJ), in def2-TZVP with def2-SVP on C and H. So were that path's intermediates, and the reactants' complex and the deepest one where the potential binds them by over 34 kJ/mol, in one whole spin. That functional also gave the harmonic vibrations (by finite differences), the dipoles, the Mayer bond orders and the Hirshfeld charges, whose free atoms are spherical, spin-restricted Hartree–Fock ones.", "energies": "Single points on those structures in def2-TZVPD, with no counterpoise correction. ωB97M-V is the main method, and each molecule has the spin that is lowest in it. Open shells are unrestricted, and so is a singlet saddle, pair's complex or molecule with a partly filled d shell, where ωB97X-D3(BJ) finds that lower. Those states were tested for stability only in that functional, from which the others start. The d⁰ molecules of Cr, Ru and Os were tested too, unless a doubt says otherwise, but are taken as open shells only where all four functionals prefer that by 8 kJ/mol or more, since exact exchange favours it. Other singlet molecules are restricted and untested. r²SCAN has no exact exchange, and usually puts barriers too low. Spin–orbit coupling is left out, but for the levels of free O, OH and halogen atoms, which are from separate first-order PBE0 runs in our DFT code.", "CCSD(T)": "On restricted Hartree–Fock orbitals with a frozen core, in def2-TZVPP, plus MP2's change on going to def2-QZVPP. It isn't extrapolated to a complete basis. Transition metals' outer s and p shells, and the d shells of Ga to Br and In to I, are correlated in these valence bases with no counterpoise correction, which overbinds their saddles and complexes (by up to 26 kJ/mol, or 39%, in a few tests in MP2).", "thermal_terms": "Ideal gases at 1 bar, of rigid rotors with unscaled harmonic vibrations, each in one conformer. The entropy of modes under about 100 cm⁻¹ is damped by Grimme's formula. All the methods share these terms.", "rates": "Transition-state theory from the free reactants over each saddle, with Eckart's tunnelling. That is in series with their meeting, as hard spheres 5 Å across, and with the products' parting, by detailed balance with such a meeting (or for a single product, with its falling apart at kT/h). They're forward rates, in the limit of high pressure, with any complex in a steady state. An error of 10 kJ/mol changes one eightfold at 300 °C. The shared entropies' error can be tenfold too, and isn't in the spread."}, "known_errors": ["Against measurements on small molecules, ωB97M-V missed three of our five marks. Its reaction enthalpies are off by 7 kJ/mol on average (8%) in 27 cases with no transition metal, which passed, and by 20 (24%) in 14 with one, which missed. Its 16 rates of abstraction are off threefold on average, which passed. Its 12 other rates are off twentyfold, and their changes between like cases by 106%, which missed. The worst are its only two of transition metals: Ti(NMe2)4 with NH3 is ten million times too slow, for no known reason, and Fe(CO)4 with H2, which changes spin, 20,000 times too fast. Its 20 activation energies are off by 7 kJ/mol (42%), which missed. In that order CCSD(T), which lacks that Ti case, is off by 6%, 16%, elevenfold, eightfold and 21%. Four more cases have no calculated rate. Nearly all the rates are of silanes and germanes, and none is of Mo, W, Ru, Rh or Ir, nor of an exchange between centres, a silylation, an addition to an oxo or a transfer of O.", "In 47 random cases with a rate, most of them small, a separate search from other random starts gave one over ten times higher in 1 (2%), by 300,000 times, and over ten times lower in 2.", "DFT refines only the potential's lowest saddle for a stage, unless that fails. "], "molecules": {"SnHCl": {"spin": "singlet", "reacting_bonds": ["Sn–Cl 2.36 Å, order 0.99"], "charges_e": ["Sn +0.39"], "dipole_D": 2.78, "symmetry_number": 1}, "H2": {"spin": "singlet", "reacting_bonds": ["H–H 0.76 Å, order 1.00"], "dipole_D": 0.0, "symmetry_number": 2}, "SnH2": {"spin": "singlet", "reacting_bonds": ["Sn–H 1.76 Å, order 0.97"], "charges_e": ["Sn +0.28"], "dipole_D": 0.59, "symmetry_number": 2}, "HCl": {"spin": "singlet", "reacting_bonds": ["H–Cl 1.28 Å, order 0.99"], "dipole_D": 1.26, "symmetry_number": 1}}, "reaction_enthalpy_at_298_K_kJ_mol": {"ωB97M-V": 121.2, "PW6B95-D3(BJ)": 129.5, "PBE0-D3(BJ)": 123.3, "r²SCAN-D4": 132.2, "CCSD(T)": 122.2, "range": "11.0 kJ/mol, 9% of their mean size", "signs": "agree"}, "of_which_zero_point_kJ_mol": 1.1, "reaction_entropy_at_298_K_J_mol_K": 12.1, "ωB97M-V_reaction_free_energy_at_1_bar_kJ_mol": {"100 °C": 116.7, "200 °C": 115.8, "300 °C": 115.0, "400 °C": 114.3}, "paths": [{"whole_spin": "singlet", "tries": 216, "path": "The lowest found. A lower one may exist.", "stages": [{"saddle_between": "the reactants' complex and the products' complex, by descents in DFT", "imaginary_mode_cm-1": "890i", "enthalpy_over_the_free_reactants_at_298_K_kJ_mol": {"ωB97M-V": 109.0, "PW6B95-D3(BJ)": 107.2, "PBE0-D3(BJ)": 92.7, "r²SCAN-D4": 92.1, "CCSD(T)": 111.2, "range": "19.1 kJ/mol, 19% of their mean size", "signs": "agree"}, "of_which_zero_point_kJ_mol": 6.2, "entropy_at_298_K_J_mol_K": -111.8, "parting": ["Sn–Cl 2.74 Å, order 0.44", "H–H 1.21 Å, order 0.26"], "forming": ["Sn–H 1.88 Å, order 0.64", "H–Cl 1.45 Å, order 0.59"], "other_bonds_between_the_two": ["Sn–H 2.19 Å, order 0.14"], "charge_on_the_first_reactants_atoms_e": 0.01, "structure_Å": "Sn 0.00 0.00 0.00; Cl 2.41 -0.67 1.13; H -0.70 -1.39 0.83; H 1.85 -1.16 -0.12; H 1.04 -1.19 -1.01"}]}], "rates": {"°C": [100, 200, 300, 400], "log10_rate_constant_cm3_per_molecule_and_s": {"ωB97M-V": [-27.5, -24.1, -21.9, -20.4], "PW6B95-D3(BJ)": [-27.4, -24.0, -21.8, -20.2], "PBE0-D3(BJ)": [-26.1, -22.6, -20.6, -19.2], "r²SCAN-D4": [-27.3, -23.4, -20.9, -19.3], "CCSD(T)": [-27.8, -24.4, -22.1, -20.6], "range": [1.7, 1.8, 1.5, 1.4]}, "ωB97M-V_log10_chance_per_collision": [-18.7, -15.4, -13.2, -11.7], "ωB97M-V_limited_at_300_°C_by": "a saddle", "ωB97M-V_tunnelling_factor_at_the_highest_saddle": [1.0, 1.0, 1.0, 1.0]}, "run_times": ["search over shapes, conformers and spins, with the learned potential OrbMol-v2, 4 runs (2 to 3 atoms): 9 to 12 s each on 4 vCPUs (AMD EPYC, Intel Xeon).", "ωB97X-D3(BJ) relaxations and vibrations, and single points in four functionals, in PySCF, 4 runs (2 to 3 atoms): 8 to 30 s each on 4 vCPUs (AMD EPYC, Intel Xeon).", "search for a reaction's path, with the learned potential OrbMol-v2, 2 runs (5 atoms): 85 to 161 s each on 16 vCPUs (AMD EPYC).", "ωB97X-D3(BJ) saddle search and vibrations, and single points in four functionals, in PySCF (5 atoms): 360 s on 4 vCPUs (Intel Xeon).", "CCSD(T) in a triple-zeta basis, and MP2 in that and a quadruple-zeta one, in PySCF, 5 runs (2 to 5 atoms): 4 to 46 s each on 4 vCPUs (AMD EPYC, Intel Xeon)."]}